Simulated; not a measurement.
{"material": "amorphous Si₃₈Sr₃₄La₂₈ oxide", "family": "silicate, aluminate and oxynitride glasses", "design": {"Al": 0, "Mg": 0, "Sr": 34, "La": 28, "Y": 0, "Sc": 0, "Ta": 0, "Ti": 0, "nitrogen": 0}, "nominal_atomic_percent": {"Si": 15.08, "Sr": 13.49, "La": 11.11, "O": 60.32}, "method": "One small cell of this glass, which a learned potential quenched from the melt. r²SCAN in the DFT code relaxed the atoms without spin, in a cell whose volume the potential had set, and HSE06 was run on the result. A gap lies between a cell's highest filled and lowest empty levels at Γ, so tail and defect states count. The formation energy is from the elements' crystals and O₂ and N₂ molecules, with no correction. The quench is many orders of magnitude faster than any real melt's, and the glass has no hydrogen or pores, so a deposited film may be denser or lighter. This composition may crystallise or unmix when it is really melted.", "check_against_measurements": "None of these values has been checked against measurements.", "atoms_in_the_cell": {"La": 10, "O": 50, "Si": 12, "Sr": 11}, "shows_crystalline_order": false, "formation_energy_ev_per_atom": -3.317, "r2scan_gap_ev": 3.928, "hse06_gap_ev": 5.009, "relaxation": {"converged": true, "steps": 8, "energy_change_ev": -0.147, "largest_force_left_ev_per_angstrom": 0.033}, "structure_from_the_learned_potential": {"cubic_cell_side_angstrom": 10.902, "positions_angstrom": {"La": [[7.471, 8.426, 8.08], [6.932, 1.961, 5.394], [10.42, 10.068, 0.027], [7.794, 2.228, 1.051], [8.645, 5.636, 10.417], [4.932, 2.374, 8.857], [2.462, 3.81, 3.754], [3.419, 0.559, 5.519], [0.519, 3.005, 0.134], [10.256, 0.984, 3.371]], "O": [[0.746, 5.485, 9.581], [6.732, 6.32, 9.177], [9.248, 3.369, 10.132], [4.19, 2.935, 6.586], [5.746, 7.71, 3.465], [4.891, 5.018, 7.727], [3.127, 10.162, 3.445], [2.653, 9.101, 6.431], [3.02, 0.607, 8.147], [8.147, 0.227, 10.215], [7.286, 6.957, 1.147], [0.791, 4.126, 6.011], [8.579, 8.381, 10.315], [10.56, 5.989, 1.368], [8.673, 8.074, 5.966], [2.328, 7.843, 2.455], [5.902, 9.935, 9.148], [1.363, 7.218, 7.741], [0.684, 0.829, 9.679], [4.015, 6.75, 9.666], [7.918, 1.245, 3.204], [3.015, 3.086, 1.324], [9.77, 9.936, 4.549], [8.555, 4.328, 1.797], [8.882, 9.062, 1.936], [2.222, 2.867, 9.197], [4.08, 5.381, 1.85], [3.281, 9.714, 0.817], [9.713, 6.807, 8.457], [6.824, 2.179, 7.693], [3.672, 5.249, 5.39], [5.786, 1.053, 10.887], [0.928, 7.387, 5.227], [4.859, 4.016, 10.458], [5.709, 3.279, 1.929], [6.228, 4.313, 5.38], [10.131, 1.342, 1.13], [9.452, 5.739, 3.775], [8.563, 10.447, 6.97], [0.83, 10.006, 2.056], [5.261, 7.643, 7.527], [6.581, 9.523, 0.777], [0.685, 1.787, 7.329], [5.636, 0.13, 5.143], [0.036, 9.325, 6.877], [0.738, 8.122, 10.09], [9.586, 2.404, 5.747], [3.798, 2.175, 3.97], [0.182, 3.753, 2.617], [1.142, 1.847, 4.763]], "Si": [[7.866, 8.429, 0.87], [1.71, 1.45, 8.58], [2.384, 9.465, 2.164], [9.933, 4.926, 2.46], [4.441, 3.948, 1.115], [1.262, 8.314, 6.482], [0.283, 2.588, 5.946], [4.826, 4.389, 6.164], [6.6, 10.635, 10.406], [9.506, 9.49, 6.073], [5.209, 6.404, 8.599], [0.325, 6.972, 9.027]], "Sr": [[9.918, 5.863, 6.068], [4.863, 7.678, 1.206], [10.693, 7.926, 3.155], [7.174, 9.541, 3.933], [4.359, 0.971, 2.025], [3.528, 9.134, 8.839], [6.698, 5.475, 3.184], [2.032, 6.33, 0.586], [2.332, 4.841, 7.775], [9.049, 1.596, 8.287], [3.735, 7.666, 4.669]]}}, "structure_relaxed_by_dft": {"cubic_cell_side_angstrom": 10.902, "positions_angstrom": {"La": [[7.464, 8.406, 8.061], [6.955, 2.009, 5.438], [10.439, 10.099, 0.026], [7.758, 2.209, 1.098], [8.621, 5.617, 10.431], [4.963, 2.389, 8.829], [2.371, 3.808, 3.79], [3.422, 0.545, 5.471], [0.478, 3.062, 0.133], [10.284, 0.988, 3.374]], "O": [[0.755, 5.46, 9.57], [6.705, 6.299, 9.165], [9.257, 3.402, 10.132], [4.338, 2.875, 6.462], [5.738, 7.781, 3.47], [4.865, 4.984, 7.725], [3.154, 10.122, 3.395], [2.635, 9.1, 6.418], [3.02, 0.637, 8.118], [8.138, 0.253, 10.242], [7.356, 6.992, 1.18], [0.765, 4.138, 6.042], [8.579, 8.419, 10.289], [10.649, 5.763, 1.343], [8.669, 8.051, 5.965], [2.33, 7.801, 2.418], [5.915, 9.882, 9.188], [1.362, 7.232, 7.771], [0.752, 0.848, 9.717], [3.996, 6.732, 9.636], [7.974, 1.252, 3.236], [2.947, 3.338, 1.299], [9.769, 9.922, 4.553], [8.492, 4.341, 1.799], [8.953, 9.103, 1.899], [2.266, 2.901, 9.194], [4.281, 5.485, 1.806], [3.248, 9.682, 0.769], [9.7, 6.774, 8.464], [6.882, 2.196, 7.736], [3.704, 5.227, 5.362], [5.757, 1.037, 10.876], [0.908, 7.37, 5.235], [4.974, 3.979, 10.49], [5.635, 3.207, 1.992], [6.295, 4.403, 5.397], [10.125, 1.353, 1.117], [9.478, 5.733, 3.751], [8.554, 10.427, 6.967], [0.84, 9.982, 2.049], [5.248, 7.619, 7.497], [6.62, 9.559, 0.824], [0.646, 1.833, 7.401], [5.643, 0.174, 5.184], [0.015, 9.299, 6.891], [0.673, 8.064, 10.141], [9.561, 2.436, 5.803], [3.621, 2.137, 3.86], [0.037, 3.588, 2.734], [1.119, 1.836, 4.852]], "Si": [[7.91, 8.465, 0.859], [1.736, 1.49, 8.594], [2.385, 9.419, 2.135], [9.902, 4.838, 2.478], [4.491, 4.01, 1.13], [1.245, 8.3, 6.491], [0.254, 2.601, 5.998], [4.867, 4.39, 6.135], [6.605, 10.637, 10.421], [9.496, 9.469, 6.071], [5.19, 6.391, 8.578], [0.308, 6.942, 9.037]], "Sr": [[9.835, 5.822, 6.067], [4.924, 7.746, 1.21], [10.693, 7.889, 3.146], [7.17, 9.604, 3.909], [4.179, 1.021, 1.878], [3.525, 9.145, 8.829], [6.655, 5.531, 3.18], [2.122, 6.273, 0.533], [2.323, 4.875, 7.759], [9.067, 1.571, 8.322], [3.739, 7.67, 4.657]]}}, "run_times": ["a learned potential's quench at 7 K/ps in LAMMPS, 4 melts to a run, 4 runs (396 to 398 atoms): 2,608 to 3,420 s each on 4 vCPUs (AMD EPYC).", "a learned potential's quench of 6 small cells in LAMMPS (78 atoms): 212 s on 4 vCPUs (AMD EPYC).", "r²SCAN relaxation, 6 runs (78 to 83 atoms): 20 to 152 s each on 16 vCPUs (AMD EPYC, Intel Xeon).", "r²SCAN single point, 6 runs (78 to 83 atoms): 9 to 15 s each on 16 vCPUs (AMD EPYC, Intel Xeon).", "HSE06 single point, 6 runs (78 to 83 atoms): 18 to 40 s each on 16 vCPUs (AMD EPYC, Intel Xeon)."]}